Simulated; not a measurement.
{"reaction": "Nb(CH3)3Cl2 + SiCl3 → Nb(CH3)3Cl + SiCl4", "what": "Abstraction in the gas: SiCl3 takes Cl from Nb.", "about": "One reaction of two uncharged molecules in the gas. The first is a precursor for atomic layer or chemical vapour deposition, a fragment of one or the product of its earlier exchanges, and the other a co-reactant, etchant, by-product or radical that it may meet. Such reactions run where doses overlap, and are only analogues of those on a surface. The reaction was listed by rule, so the same pair may react faster in another way, and its molecules may never have been made. Each is taken as a monomer, though some, such as BH3 and many of Al's, dimerise. Formulas show which atoms are joined, and no multiple bonds.", "method": {"program": "PySCF 2.15.1, in Gaussian basis sets with density fitting. Elements beyond Kr have scalar-relativistic core potentials, and lighter ones no relativity.", "search": "The learned potential OrbMol-v2 searched each molecule's shapes, conformers and spins. It sought the path from random guesses with the bonds half made, and by drawing the free molecules together, and followed each saddle down on both sides. Isomers of one complex are taken to interconvert freely.", "structures": "The lowest few forms of each molecule and the lowest path's saddles were relaxed in ωB97X-D3(BJ), in def2-TZVP with def2-SVP on C and H. So were that path's intermediates, and the reactants' complex and the deepest one where the potential binds them by over 34 kJ/mol, in one whole spin. That functional also gave the harmonic vibrations (by finite differences), the dipoles, the Mayer bond orders and the Hirshfeld charges, whose free atoms are spherical, spin-restricted Hartree–Fock ones.", "energies": "Single points on those structures in def2-TZVPD, with no counterpoise correction. ωB97M-V is the main method, and each molecule has the spin that is lowest in it. Open shells are unrestricted, and so is a singlet saddle, pair's complex or molecule with a partly filled d shell, where ωB97X-D3(BJ) finds that lower. Those states were tested for stability only in that functional, from which the others start. The d⁰ molecules of Cr, Ru and Os were tested too, unless a doubt says otherwise, but are taken as open shells only where all four functionals prefer that by 8 kJ/mol or more, since exact exchange favours it. Other singlet molecules are restricted and untested. r²SCAN has no exact exchange, and usually puts barriers too low. Spin–orbit coupling is left out, but for the levels of free O, OH and halogen atoms, which are from separate first-order PBE0 runs in our DFT code.", "CCSD(T)": "On restricted Hartree–Fock orbitals with a frozen core, in def2-TZVPP, plus MP2's change on going to def2-QZVPP. It isn't extrapolated to a complete basis. Transition metals' outer s and p shells, and the d shells of Ga to Br and In to I, are correlated in these valence bases with no counterpoise correction, which overbinds their saddles and complexes (by up to 26 kJ/mol, or 39%, in a few tests in MP2).", "thermal_terms": "Ideal gases at 1 bar, of rigid rotors with unscaled harmonic vibrations, each in one conformer. The entropy of modes under about 100 cm⁻¹ is damped by Grimme's formula. All the methods share these terms.", "rates": "Transition-state theory from the free reactants over each saddle, with Eckart's tunnelling. That is in series with their meeting, as hard spheres 5 Å across, and with the products' parting, by detailed balance with such a meeting (or for a single product, with its falling apart at kT/h). They're forward rates, in the limit of high pressure, with any complex in a steady state. An error of 10 kJ/mol changes one eightfold at 300 °C. The shared entropies' error can be tenfold too, and isn't in the spread."}, "known_errors": ["Against measurements on small molecules, ωB97M-V missed three of our five marks. Its reaction enthalpies are off by 7 kJ/mol on average (8%) in 27 cases with no transition metal, which passed, and by 20 (24%) in 14 with one, which missed. Its 16 rates of abstraction are off threefold on average, which passed. Its 12 other rates are off twentyfold, and their changes between like cases by 106%, which missed. The worst are its only two of transition metals: Ti(NMe2)4 with NH3 is ten million times too slow, for no known reason, and Fe(CO)4 with H2, which changes spin, 20,000 times too fast. Its 20 activation energies are off by 7 kJ/mol (42%), which missed. In that order CCSD(T), which lacks that Ti case, is off by 6%, 16%, elevenfold, eightfold and 21%. Four more cases have no calculated rate. Nearly all the rates are of silanes and germanes, and none is of Mo, W, Ru, Rh or Ir, nor of an exchange between centres, a silylation, an addition to an oxo or a transfer of O.", "In 47 random cases with a rate, most of them small, a separate search from other random starts gave one over ten times higher in 1 (2%), by 300,000 times, and over ten times lower in 2.", "DFT refines only the potential's lowest saddle for a stage, unless that fails. "], "molecules": {"Nb(CH3)3Cl2": {"spin": "singlet", "reacting_bonds": ["Nb–Cl 2.32 Å, order 1.15"], "charges_e": ["Nb +0.79"], "dipole_D": 0.05, "symmetry_number": 6}, "SiCl3": {"spin": "doublet", "dipole_D": 0.59, "symmetry_number": 3}, "Nb(CH3)3Cl": {"spin": "doublet", "charges_e": ["Nb +0.73"], "dipole_D": 2.04, "symmetry_number": 1}, "SiCl4": {"spin": "singlet", "reacting_bonds": ["Si–Cl 2.02 Å, order 1.25"], "charges_e": ["Si +0.34"], "dipole_D": 0.01, "symmetry_number": 12}}, "reaction_enthalpy_at_298_K_kJ_mol": {"ωB97M-V": -99.8, "PW6B95-D3(BJ)": -75.0, "PBE0-D3(BJ)": -74.4, "r²SCAN-D4": -52.2, "CCSD(T)": -77.3, "range": "47.6 kJ/mol, 63% of their mean size", "signs": "agree"}, "of_which_zero_point_kJ_mol": -6.3, "reaction_entropy_at_298_K_J_mol_K": 9.9, "ωB97M-V_reaction_free_energy_at_1_bar_kJ_mol": {"100 °C": -104.0, "200 °C": -105.7, "300 °C": -107.6, "400 °C": -109.7}, "paths": [{"whole_spin": "doublet", "tries": 88, "path": "The lowest found. A lower one may exist.", "stages": [{"no_barrier": "On the potential the free reactants can fall together into the products' complex with no barrier. ωB97X-D3(BJ) single points at 18 places on that approach, from +2 to -94 kJ/mol over those molecules in their lowest spins, show none over 4 kJ/mol, though one between two of them wouldn't show, and that functional and basis tend to bind more than ωB97M-V does."}], "lowest_complexes_found": [{"what": "the reactants' complex", "enthalpy_over_the_free_reactants_at_298_K_kJ_mol": {"ωB97M-V": -14.6, "PW6B95-D3(BJ)": -17.6, "PBE0-D3(BJ)": -15.6, "r²SCAN-D4": -11.1, "range": "6.5 kJ/mol, 44% of their mean size", "signs": "agree"}, "entropy_at_298_K_J_mol_K": -147.8, "parting": ["Nb–Cl 2.34 Å, order 1.06"], "forming": ["Si–Cl 3.23 Å, order 0.08"], "charge_on_the_first_reactants_atoms_e": 0.0, "spin_on_them": 0.05}]}], "rates": {"no_saddle": "The methods enter only by the reaction's free energy, so their agreement says nothing of the rate's error.", "°C": [100, 200, 300, 400], "log10_rate_constant_cm3_per_molecule_and_s": {"hard spheres": [-9.6, -9.6, -9.5, -9.5]}, "ωB97M-V_log10_chance_per_collision": [0.0, 0.0, 0.0, 0.0], "ωB97M-V_limited_at_300_°C_by": "the reactants' meeting, so this is only a ceiling, and the need to line up can make the real rate far lower"}, "run_times": ["search over shapes, conformers and spins, with the learned potential OrbMol-v2, 4 runs (4 to 15 atoms): 10 to 43 s each on 4 vCPUs (AMD EPYC, Intel Xeon).", "ωB97X-D3(BJ) relaxations and vibrations, and single points in four functionals, in PySCF, 3 runs (5 to 15 atoms): 105 to 662 s each on 8 vCPUs (AMD EPYC).", "ωB97X-D3(BJ) relaxations and vibrations, and single points in four functionals, in PySCF (4 atoms): 217 s on 4 vCPUs (AMD EPYC).", "search for a reaction's path, with the learned potential OrbMol-v2 (19 atoms): 439 s on 16 vCPUs (AMD EPYC).", "ωB97X-D3(BJ) single points along a path, in PySCF (19 atoms): 2,858 s on 16 vCPUs (AMD EPYC).", "ωB97X-D3(BJ) relaxation of a complex, its vibrations, and single points in four functionals, in PySCF (19 atoms): 4,124 s on 16 vCPUs (AMD EPYC).", "CCSD(T) in a triple-zeta basis, and MP2 in that and a quadruple-zeta one, in PySCF, 2 runs (14 to 15 atoms): 2,659 to 5,687 s each on 16 vCPUs (AMD EPYC, Intel Xeon).", "CCSD(T) in a triple-zeta basis, and MP2 in that and a quadruple-zeta one, in PySCF, 2 runs (4 to 5 atoms): 164 to 302 s each on 8 vCPUs (AMD EPYC)."]}